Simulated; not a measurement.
{"series": "On LaCl₃(10-10), one La atom takes one N₂H₄ after another", "what_changes": "their number", "about": "These values are gathered from the members' own records, and the series may have further members that aren't given here. A pair of members is compared in the methods that have both. The methods disagree on it if two put it in opposite orders, each by more than any stated margin, and it's otherwise too close to tell if one is within that margin. Signs are counted likewise. A percentage is null where the mean size is within the margin. Agreement between methods doesn't show that they're right.", "quantities": [{"quantity": "the energy to take up the last ligand, in eV", "methods_and_checks": ["A model of a step in thermal atomic layer etching. Materials and reagents are varied systematically, so this pair needn't be a known or workable etch. Each value is the energy of its equation's right side less the left, so a large positive one is a very unfavourable step. What isn't in square brackets is a gas. Each gas is the one written molecule, though some would condense or form dimers, as those of Al and Ga do strongly. Plane-wave PAW DFT, with no zero-point terms. Learned potentials proposed the structures, r²SCAN+rVV10 converged them, and any other method is a single point on those. RPBE has no dispersion term, so can put a state that dispersion binds, as it does a large adsorbed molecule, far too high. This sort of step hasn't been checked against measurements on surfaces. With two or more ligands on the atom, one search alone can miss a far lower form. "], "members": [{"member": "1", "note": "[surface] + N₂H₄ → [La with 1 N₂H₄]. With 1 N₂H₄, 1 of the surface's own Cl has gone to a new site, and that state's energy includes this, on which the methods can differ much.", "r²SCAN+rVV10": -1.36, "HSE06-D3(BJ)": -1.34, "rev-vdW-DF2": -1.26, "RPBE": -0.72, "ωB97M-V": -1.28}, {"member": "2", "note": "[La with 1 N₂H₄] + N₂H₄ → [La with 2 N₂H₄]. With 1 N₂H₄, 1 of the surface's own Cl has gone to a new site, and that state's energy includes this, on which the methods can differ much. With 2 N₂H₄, 1 of the surface's own Cl has gone to a new site, and that state's energy includes this, on which the methods can differ much.", "r²SCAN+rVV10": -1.05, "HSE06-D3(BJ)": -0.98, "rev-vdW-DF2": -0.95, "RPBE": -0.27, "ωB97M-V": -1.11}], "agreement": {"margin": 0.03, "all methods but RPBE": {"on_each_member's_sign": {"agree": 2, "disagree": 0}, "on_each_pair's_order": {"agree": 1, "disagree": 0}}, "all methods": {"on_each_member's_sign": {"agree": 2, "disagree": 0}, "on_each_pair's_order": {"agree": 1, "disagree": 0}}, "HSE06-D3(BJ) against r²SCAN+rVV10": {"on_each_member's_sign": {"agree": 2, "disagree": 0}, "on_each_pair's_order": {"agree": 1, "disagree": 0}, "mean_difference": 0.045, "mean_absolute_difference_as_percent_of_the_mean_size": 3.7, "mean_absolute_difference_in_changes_between_members_as_percent_of_their_mean_size": 16.1}, "rev-vdW-DF2 against r²SCAN+rVV10": {"on_each_member's_sign": {"agree": 2, "disagree": 0}, "on_each_pair's_order": {"agree": 1, "disagree": 0}, "mean_difference": 0.1, "mean_absolute_difference_as_percent_of_the_mean_size": 8.3, "mean_absolute_difference_in_changes_between_members_as_percent_of_their_mean_size": 0.0}, "ωB97M-V against r²SCAN+rVV10": {"on_each_member's_sign": {"agree": 2, "disagree": 0}, "on_each_pair's_order": {"agree": 1, "disagree": 0}, "mean_difference": 0.01, "mean_absolute_difference_as_percent_of_the_mean_size": 5.8, "mean_absolute_difference_in_changes_between_members_as_percent_of_their_mean_size": 45.2}, "RPBE against r²SCAN+rVV10": {"on_each_member's_sign": {"agree": 2, "disagree": 0}, "on_each_pair's_order": {"agree": 1, "disagree": 0}, "mean_difference": 0.71, "mean_absolute_difference_as_percent_of_the_mean_size": 58.9, "mean_absolute_difference_in_changes_between_members_as_percent_of_their_mean_size": 45.2}}}, {"quantity": "the energy for the atom to leave with its ligands, in eV", "methods_and_checks": ["A model of a step in thermal atomic layer etching. Materials and reagents are varied systematically, so this pair needn't be a known or workable etch. Each value is the energy of its equation's right side less the left, so a large positive one is a very unfavourable step. What isn't in square brackets is a gas. Each gas is the one written molecule, though some would condense or form dimers, as those of Al and Ga do strongly. Plane-wave PAW DFT, with no zero-point terms. Learned potentials proposed the structures, r²SCAN+rVV10 converged them, and any other method is a single point on those. RPBE has no dispersion term, so can put a state that dispersion binds, as it does a large adsorbed molecule, far too high. This sort of step hasn't been checked against measurements on surfaces. With two or more ligands on the atom, one search alone can miss a far lower form. "], "members": [{"member": "1", "note": "[La with 1 N₂H₄] → [vacancy] + LaCl₃(N₂H₄). With 1 N₂H₄, 1 of the surface's own Cl has gone to a new site, and that state's energy includes this, on which the methods can differ much.", "r²SCAN+rVV10": 4.95, "HSE06-D3(BJ)": 5.16, "rev-vdW-DF2": 4.52, "RPBE": 2.03, "ωB97M-V": 5.41}, {"member": "2", "note": "[La with 2 N₂H₄] → [vacancy] + LaCl₃(N₂H₄)₂. With 2 N₂H₄, 1 of the surface's own Cl has gone to a new site, and that state's energy includes this, on which the methods can differ much.", "r²SCAN+rVV10": 4.72, "HSE06-D3(BJ)": 4.92, "rev-vdW-DF2": 4.3, "RPBE": 1.56, "ωB97M-V": 5.2}], "agreement": {"margin": 0.03, "all methods but RPBE": {"on_each_member's_sign": {"agree": 2, "disagree": 0}, "on_each_pair's_order": {"agree": 1, "disagree": 0}}, "all methods": {"on_each_member's_sign": {"agree": 2, "disagree": 0}, "on_each_pair's_order": {"agree": 1, "disagree": 0}}, "HSE06-D3(BJ) against r²SCAN+rVV10": {"on_each_member's_sign": {"agree": 2, "disagree": 0}, "on_each_pair's_order": {"agree": 1, "disagree": 0}, "mean_difference": 0.205, "mean_absolute_difference_as_percent_of_the_mean_size": 4.2, "mean_absolute_difference_in_changes_between_members_as_percent_of_their_mean_size": 4.3}, "rev-vdW-DF2 against r²SCAN+rVV10": {"on_each_member's_sign": {"agree": 2, "disagree": 0}, "on_each_pair's_order": {"agree": 1, "disagree": 0}, "mean_difference": -0.425, "mean_absolute_difference_as_percent_of_the_mean_size": 8.8, "mean_absolute_difference_in_changes_between_members_as_percent_of_their_mean_size": 4.3}, "ωB97M-V against r²SCAN+rVV10": {"on_each_member's_sign": {"agree": 2, "disagree": 0}, "on_each_pair's_order": {"agree": 1, "disagree": 0}, "mean_difference": 0.47, "mean_absolute_difference_as_percent_of_the_mean_size": 9.7, "mean_absolute_difference_in_changes_between_members_as_percent_of_their_mean_size": 8.7}, "RPBE against r²SCAN+rVV10": {"on_each_member's_sign": {"agree": 2, "disagree": 0}, "on_each_pair's_order": {"agree": 1, "disagree": 0}, "mean_difference": -3.04, "mean_absolute_difference_as_percent_of_the_mean_size": 62.9, "mean_absolute_difference_in_changes_between_members_as_percent_of_their_mean_size": 104.3}}}, {"quantity": "the energy of the whole removal from this site, in eV", "methods_and_checks": ["A model of a step in thermal atomic layer etching. Materials and reagents are varied systematically, so this pair needn't be a known or workable etch. Each value is the energy of its equation's right side less the left, so a large positive one is a very unfavourable step. What isn't in square brackets is a gas. Each gas is the one written molecule, though some would condense or form dimers, as those of Al and Ga do strongly. Plane-wave PAW DFT, with no zero-point terms. Learned potentials proposed the structures, r²SCAN+rVV10 converged them, and any other method is a single point on those. RPBE has no dispersion term, so can put a state that dispersion binds, as it does a large adsorbed molecule, far too high. This sort of step hasn't been checked against measurements on surfaces. With two or more ligands on the atom, one search alone can miss a far lower form. "], "members": [{"member": "1", "note": "[surface] + N₂H₄ → [vacancy] + LaCl₃(N₂H₄).", "r²SCAN+rVV10": 3.59, "HSE06-D3(BJ)": 3.82, "rev-vdW-DF2": 3.25, "RPBE": 1.3, "ωB97M-V": 4.13}, {"member": "2", "note": "[surface] + 2 N₂H₄ → [vacancy] + LaCl₃(N₂H₄)₂.", "r²SCAN+rVV10": 2.31, "HSE06-D3(BJ)": 2.6, "rev-vdW-DF2": 2.09, "RPBE": 0.56, "ωB97M-V": 2.8}], "agreement": {"margin": 0.03, "all methods but RPBE": {"on_each_member's_sign": {"agree": 2, "disagree": 0}, "on_each_pair's_order": {"agree": 1, "disagree": 0}}, "all methods": {"on_each_member's_sign": {"agree": 2, "disagree": 0}, "on_each_pair's_order": {"agree": 1, "disagree": 0}}, "HSE06-D3(BJ) against r²SCAN+rVV10": {"on_each_member's_sign": {"agree": 2, "disagree": 0}, "on_each_pair's_order": {"agree": 1, "disagree": 0}, "mean_difference": 0.26, "mean_absolute_difference_as_percent_of_the_mean_size": 8.8, "mean_absolute_difference_in_changes_between_members_as_percent_of_their_mean_size": 4.7}, "rev-vdW-DF2 against r²SCAN+rVV10": {"on_each_member's_sign": {"agree": 2, "disagree": 0}, "on_each_pair's_order": {"agree": 1, "disagree": 0}, "mean_difference": -0.28, "mean_absolute_difference_as_percent_of_the_mean_size": 9.5, "mean_absolute_difference_in_changes_between_members_as_percent_of_their_mean_size": 9.4}, "ωB97M-V against r²SCAN+rVV10": {"on_each_member's_sign": {"agree": 2, "disagree": 0}, "on_each_pair's_order": {"agree": 1, "disagree": 0}, "mean_difference": 0.515, "mean_absolute_difference_as_percent_of_the_mean_size": 17.5, "mean_absolute_difference_in_changes_between_members_as_percent_of_their_mean_size": 3.9}, "RPBE against r²SCAN+rVV10": {"on_each_member's_sign": {"agree": 2, "disagree": 0}, "on_each_pair's_order": {"agree": 1, "disagree": 0}, "mean_difference": -2.02, "mean_absolute_difference_as_percent_of_the_mean_size": 68.5, "mean_absolute_difference_in_changes_between_members_as_percent_of_their_mean_size": 42.2}}}, {"quantity": "the energy of the whole removal from the bulk crystal, in eV", "methods_and_checks": ["A model of a step in thermal atomic layer etching. Materials and reagents are varied systematically, so this pair needn't be a known or workable etch. Each value is the energy of its equation's right side less the left, so a large positive one is a very unfavourable step. What isn't in square brackets is a gas. Each gas is the one written molecule, though some would condense or form dimers, as those of Al and Ga do strongly. Plane-wave PAW DFT, with no zero-point terms. Learned potentials proposed the structures, r²SCAN+rVV10 converged them, and any other method is a single point on those. RPBE has no dispersion term, so can put a state that dispersion binds, as it does a large adsorbed molecule, far too high. This sort of step hasn't been checked against measurements on surfaces. With two or more ligands on the atom, one search alone can miss a far lower form. "], "members": [{"member": "1", "note": "[La's share of the crystal] + N₂H₄ → LaCl₃(N₂H₄).", "r²SCAN+rVV10": 2.15, "HSE06-D3(BJ)": 2.37, "rev-vdW-DF2": 1.93, "RPBE": 0.59, "ωB97M-V": 2.49}, {"member": "2", "note": "[La's share of the crystal] + 2 N₂H₄ → LaCl₃(N₂H₄)₂.", "r²SCAN+rVV10": 0.87, "HSE06-D3(BJ)": 1.15, "rev-vdW-DF2": 0.77, "RPBE": -0.15, "ωB97M-V": 1.16}], "agreement": {"margin": 0.03, "all methods but RPBE": {"on_each_member's_sign": {"agree": 2, "disagree": 0}, "on_each_pair's_order": {"agree": 1, "disagree": 0}}, "all methods": {"on_each_member's_sign": {"agree": 1, "disagree": 1}, "on_each_pair's_order": {"agree": 1, "disagree": 0}}, "HSE06-D3(BJ) against r²SCAN+rVV10": {"on_each_member's_sign": {"agree": 2, "disagree": 0}, "on_each_pair's_order": {"agree": 1, "disagree": 0}, "mean_difference": 0.25, "mean_absolute_difference_as_percent_of_the_mean_size": 16.6, "mean_absolute_difference_in_changes_between_members_as_percent_of_their_mean_size": 4.7}, "rev-vdW-DF2 against r²SCAN+rVV10": {"on_each_member's_sign": {"agree": 2, "disagree": 0}, "on_each_pair's_order": {"agree": 1, "disagree": 0}, "mean_difference": -0.16, "mean_absolute_difference_as_percent_of_the_mean_size": 10.6, "mean_absolute_difference_in_changes_between_members_as_percent_of_their_mean_size": 9.4}, "ωB97M-V against r²SCAN+rVV10": {"on_each_member's_sign": {"agree": 2, "disagree": 0}, "on_each_pair's_order": {"agree": 1, "disagree": 0}, "mean_difference": 0.315, "mean_absolute_difference_as_percent_of_the_mean_size": 20.9, "mean_absolute_difference_in_changes_between_members_as_percent_of_their_mean_size": 3.9}, "RPBE against r²SCAN+rVV10": {"on_each_member's_sign": {"agree": 1, "disagree": 1}, "on_each_pair's_order": {"agree": 1, "disagree": 0}, "mean_difference": -1.29, "mean_absolute_difference_as_percent_of_the_mean_size": 85.4, "mean_absolute_difference_in_changes_between_members_as_percent_of_their_mean_size": 42.2}}}]}